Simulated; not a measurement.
{"formula": "Eu3P3N7", "space_group": "P2/c", "property": "Bader charges", "method": {"name": "r²SCAN, with Bader's analysis of the density", "program": "our DFT code", "known_error": "In our tests on over 100 crystals, our DFT code's and VASP's mean charges of an element differed by 0.01 e in the median, and by about 0.3 e at most, in perchlorates, where our DFT code's match a calculation with all the electrons."}, "notes": ["Sites are numbered by element in the order of the structure's list, and are given only where an element's atoms differ by 0.05 e or more.", "A Bader charge is not an oxidation state: in a salt it's usually smaller, and in an alloy it also counts how the atoms share the space.", "Our own script averages the atoms' charges, and gives any maximum of the density on a bond between two like atoms of a non-metal or metalloid to those atoms.", "The remaining notes are on the crystal's structure and ground state.", "r²SCAN can make the volume of a compound of divalent Eu 5% too small.", "r²SCAN puts europium's filled 4f states too high, so the real gap may be much wider than r²SCAN's.", "r²SCAN can choose the wrong magnetic order, or give one to a crystal that really has none."], "structure": {"cell": {"a": 6.849, "b": 7.361, "c": 7.057, "beta": 104.78}, "sites": [["Eu", "2e", 0, 0.0421, 0.25], ["Eu", "4g", 0.234, 0.3981, 0.9477], ["P", "2f", 0.5, 0.1342, 0.25], ["P", "4g", 0.3249, 0.207, 0.5756], ["N", "2f", 0.5, 0.6991, 0.25], ["N", "4g", 0.1071, 0.2831, 0.5715], ["N", "4g", 0.3263, 0.016, 0.098], ["N", "4g", 0.3802, 0.2702, 0.3662]], "relaxed_in": "r²SCAN", "starting_structure": "a guess, made by putting other elements into another crystal's structure, and relaxing or resizing it with learned potentials"}, "values": {"mean_charges_e": {"Eu": 1.52, "P": 3.57, "N": -2.18}, "charges_of_unlike_sites_e": {"N1": -2.22, "N2": -2.11, "N3": -2.21, "N4": -2.2}, "mean_basin_volumes_Å3": {"Eu": 18.7, "P": 3.4, "N": 15.1}}, "ground_state": {"method": "r²SCAN", "program": "our DFT code", "energy_above_hull_meV_per_atom": 0, "magnetic_order": "ferromagnetic"}, "run_times": {"this_property": ["Our DFT code, r²SCAN single point with Bader charges (26 atoms, 128 k-points, spin-polarised): 1.8 min on 16 vCPUs (Intel Xeon)."]}}